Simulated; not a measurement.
{"formula": "Gd2RuO6", "space_group": "C2/c", "property": "orbital make-up of the electronic states", "method": {"name": "r²SCAN, with Löwdin's projections of the states", "program": "our DFT code", "known_error": "In our tests on 61 crystals, our DFT code and VASP agreed within 0.05 eV on a centre and 1 point on a share nine times in ten, but another choice of orbitals often changes a share by 10 to 60% of itself, and typically moves a centre by 0.1 eV, or by 0.3 for an early metal's d and 0.7 for a metal's p."}, "notes": ["Our DFT code projects the states on free atoms' orbitals, made orthogonal by Löwdin's method, and our own script averages over energy, so counts and shares are approximate.", "A shell's centre is the mean energy of the middle 80% of its filled states, over all its element's atoms, and its marks are the means around their 10% and 90% points. Its count includes its share of the bonds, so a formally empty shell has one too.", "What a shell has below the lowest energy that is counted, as in the 2s bands of N, O and F, is left out, so its count can be short.", "r²SCAN puts Gd's filled 4f states about 3 eV too high, and its empty ones too low.", "Energies are from the valence-band top, and states are counted down to −12 eV. A shell may have gaps between its marks, so its centre is a mean and needn't be a level. Weight in a distant band can pull a mark far out, and the centre too.", "The shares of the highest filled and the lowest empty state are means over any states that are degenerate with them. Those within 0.3 eV can differ, since a flatter band nearby can outweigh that state.", "The rest of the states lies in shells that aren't named, such as most elements' outer s, or in no orbital, as between the atoms. Most metals' empty p shells aren't projected on, so their neighbours' counts and shares take in part of that weight.", "The d shell of Gd is wide enough to take in part of the neighbours' states, so its weight in the filled states can be too high.", "These states are calculated without spin–orbit coupling, which would split Gd 4f.", "The remaining notes are on the crystal's structure and ground state.", "r²SCAN can choose the wrong magnetic order, or give one to a crystal that really has none."], "caution": "The crystal's structure or ground state is in some doubt; see the notes after the results.", "values": {"filled_shells": {"Gd 5d": {"electrons_per_atom": 1.1, "centre_eV": -3.14, "lower_mark_eV": -5.8, "upper_mark_eV": -1.3}, "Gd 4f": {"electrons_per_atom": 7.1, "centre_eV": -2.78, "lower_mark_eV": -3.4, "upper_mark_eV": -2.0}, "Ru 4d": {"electrons_per_atom": 5.4, "centre_eV": -5.23, "lower_mark_eV": -6.6, "upper_mark_eV": -0.6}, "O 2p": {"electrons_per_atom": 4.8, "centre_eV": -2.96, "lower_mark_eV": -5.9, "upper_mark_eV": -1.0}}, "shares_within_0.3_eV_of_the_valence_band_top_percent": {"O 2p": 57, "Ru 4d": 37, "Gd 5d": 3, "Gd 4f": 1, "the rest": 3}, "shares_within_0.3_eV_of_the_conduction_band_bottom_percent": {"Ru 4d": 53, "O 2p": 39, "Gd 5d": 4, "Gd 4f": 1, "the rest": 3}, "shares_of_the_highest_filled_state_percent": {"O 2p": 58, "Ru 4d": 36, "Gd 5d": 3, "Gd 4f": 1, "the rest": 3}, "shares_of_the_lowest_empty_state_percent": {"Ru 4d": 53, "O 2p": 37, "Gd 5d": 5, "Gd 4f": 1, "the rest": 4}}, "structure": {"cell": {"a": 16.333, "b": 11.218, "c": 5.443, "beta": 108.43}, "sites": [["Gd", "4e", 0, 0.1074, 0.25], ["Gd", "4e", 0, 0.6333, 0.25], ["Gd", "8f", 0.176, 0.1099, 0.8749], ["Ru", "8f", 0.1506, 0.3523, 0.45], ["O", "8f", 0.0738, 0.2362, 0.5872], ["O", "8f", 0.0782, 0.4646, 0.4865], ["O", "8f", 0.0929, 0.0184, 0.0716], ["O", "8f", 0.1066, 0.2797, 0.1425], ["O", "8f", 0.2298, 0.2964, 0.7378], ["O", "8f", 0.2313, 0.4476, 0.3702]], "relaxed_in": "r²SCAN", "starting_structure": "a guess, made by putting other elements into another crystal's structure, and relaxing or resizing it with learned potentials"}, "ground_state": {"method": "r²SCAN", "program": "our DFT code", "energy_above_hull_meV_per_atom": 12, "magnetic_order": "antiferromagnetic", "kind_of_order_is_decided_in_this_method": false}, "notes_on_the_results": {"notes": ["The remaining notes are on the crystal's structure and ground state.", "The magnetic order is undecided, since the lowest states are too close to rank with confidence.", "Without a U, the gap in r²SCAN of a compound with moments on an open d shell can be several times too narrow.", "The ground state leaves out spin–orbit coupling, which is strong on Ru, and can change or remove the moments, and with them the order and any gap."]}, "run_times": {"this_property": ["Our DFT code, r²SCAN single point with density of states (72 atoms, 48 k-points, 6×6×6 k-mesh for the density of states, spin-polarised): 20 min on 16 vCPUs (AMD EPYC)."]}}